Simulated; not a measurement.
{"formula": "Pd4Cu3In", "space_group": "I4/mmm", "property": "orbital make-up of the electronic states", "method": {"name": "r²SCAN, with Löwdin's projections of the states", "program": "our DFT code", "known_error": "In our tests on 61 crystals, our DFT code and VASP agreed within 0.05 eV on a centre and 1 point on a share nine times in ten, but another choice of orbitals often changes a share by 10 to 60% of itself, and typically moves a centre by 0.1 eV, or by 0.3 for an early metal's d and 0.7 for a metal's p."}, "notes": ["Our DFT code projects the states on free atoms' orbitals, made orthogonal by Löwdin's method, and our own script averages over energy, so counts and shares are approximate.", "A shell's centre is the mean energy of the middle 80% of its filled states, over all its element's atoms, and its marks are the means around their 10% and 90% points. Its count includes its share of the bonds, so a formally empty shell has one too.", "Energies are from the Fermi level, and states are counted down to −12 eV, or −17 for In 5s and In 5p. A shell may have gaps between its marks, so its centre is a mean and needn't be a level. Weight in a distant band can pull a mark far out, and the centre too.", "Densities of states are of both spins, and are converged to about 5%, except beside narrow peaks and in dips. Those at the Fermi level are averaged over about 0.1 eV, so beside a steep edge they take in its tail.", "The rest of the states lies in shells that aren't named, such as most elements' outer s, or in no orbital, as between the atoms. Most metals' empty p shells aren't projected on, so their neighbours' counts and shares take in part of that weight.", "These states are calculated without spin–orbit coupling, which would split In 5p."], "values": {"filled_shells": {"Pd 4d": {"electrons_per_atom": 9.4, "centre_eV": -2.93, "lower_mark_eV": -4.7, "upper_mark_eV": -1.1}, "Cu 3d": {"electrons_per_atom": 9.8, "centre_eV": -2.24, "lower_mark_eV": -3.9, "upper_mark_eV": -1.1}, "In 5s": {"electrons_per_atom": 1.2, "centre_eV": -6.4, "lower_mark_eV": -8.3, "upper_mark_eV": -1.5}, "In 5p": {"electrons_per_atom": 2.1, "centre_eV": -3.93, "lower_mark_eV": -6.1, "upper_mark_eV": -1.0}}, "states_at_the_fermi_level_per_eV_per_atom": 0.26, "mean_states_per_eV_per_atom_in_ranges_from_the_fermi_level": {"−1.5 to 0 eV": 1.22, "−0.3 to 0 eV": 0.23, "0 to 0.3 eV": 0.25, "0 to 1.5 eV": 0.29}, "shares_at_the_fermi_level_percent": {"Pd 4d": 32, "Cu 3d": 19, "In 5p": 16, "In 5s": 3, "the rest": 29}, "states_at_the_fermi_level_per_eV_per_atom_of_its_element": {"Pd 4d": 0.17, "Cu 3d": 0.13, "In 5s": 0.07, "In 5p": 0.34}}, "structure": {"cell": {"a": 4.2, "c": 12.881}, "sites": [["Pd", "8g", 0, 0.5, 0.1316], ["Cu", "2a", 0, 0, 0], ["Cu", "4e", 0, 0, 0.2485], ["In", "2b", 0, 0, 0.5]], "relaxed_in": "r²SCAN", "starting_structure": "a guess, made by putting other elements into a known structure and scaling its cell"}, "ground_state": {"method": "r²SCAN", "program": "our DFT code", "energy_above_hull_meV_per_atom": 0, "magnetic_order": "none"}, "notes_on_the_results": {"notes": ["Within 1.5 eV of the Fermi level the density of states, per eV and atom and averaged over about 0.1 eV, is highest (3.14) at the lower end of that range. Within 1.5 eV of the Fermi level it is lowest (0.21) at −0.30 eV."]}, "run_times": {"this_property": ["Our DFT code, r²SCAN single point with density of states (8 atoms, 9×9×9 k-mesh, 17×17×17 k-mesh for the density of states): 22 s on 16 vCPUs (AMD EPYC)."]}}